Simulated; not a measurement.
{"material": "I4₁/amd ScVO₄(101) on P-4m2 AlInP₂(112) [zincblende (110)]", "family": "junctions of semiconductors and insulators", "design": {"substrate": "AlInP2", "film": "ScVO4", "fit": 1}, "method": "One abrupt interface between two stoichiometric slabs in vacuum, at 0 K, with the film strained to the substrate. Indices are on the axes of each space group's standard setting. Each crystal was relaxed beforehand in r²SCAN+rVV10 in VASP. The learned potential PET-MAD ranked its faces and endings, and with D3 chose the arrangement, and but for magnetic metals and some other magnets set the film's thinning and inner displacements and each slab's far face, which DFT holds as they are. r²SCAN+rVV10 in our DFT code (PAW, 480 eV, dipole correction) relaxed up to 6 Å on each side of the interface, and the same atoms of each slab alone, for up to three pairs of endings. The values are those of the pair with the highest work of separation less the cost of its two cuts, which is the potential's less what the bare slabs gain in DFT. Band edges are those of the unstrained bulk crystals in HSE06, plus any spin–orbit shift from r²SCAN in VASP, lined up by the atoms' potentials in each slab's middle, and followed to the interface along any field there.", "check_against_measurements": {"summary": "The valence offsets were compared with published measurements on 103 pairs, whatever face was measured, and the conduction offsets on 40, many of them derived from measured gaps. They were 0.91 and 0.93 eV off (root mean square). Half of the valence offsets were within 0.38 eV, but 19 missed by over 1 eV, and the worst by 3.9 eV. Sorted afterwards, those with a face that is said to be made neutral by a partly filled plane, or with a warning of a field, did no better than predicting no change, and those with a gap of over 6 eV were about 1.2 eV off. The work and the dipole are unchecked. About a fifth of the library was added after this comparison: most of its magnets, ordered alloys and semimetals, every crystal of over 24 atoms, and those with Pr, Nd or a noble gas.", "properties": {"valence offset": {"bar": "missed, with a mean error in a change of 0.92 eV, against a bar of 0.35 and 1.76 for predicting no change", "least_change_taken_as_resolved": "0.95 eV"}, "conduction offset": {"bar": "missed, with a mean error in a change of 0.70 eV, against a bar of 0.35 and 1.42 for predicting no change", "least_change_taken_as_resolved": "0.95 eV"}}}, "warnings": ["AlInP₂ is a small ordered cell, which stands for a crystal whose mixed atoms are usually disordered. Its gap and band edges may differ from a random one's by a few tenths of an eV.", "Nothing tests how far the two crystals would react in time, or whether this interface could be grown. Other faces, endings or oxygen contents can give very different values."], "caution": "Some of these results are doubtful; see the notes after them.", "substrate": {"formula": "AlInP2", "space_group": "P-4m2", "lattice_lengths_A": [4.0, 4.0, 5.688], "face": "(112)", "cells_in_the_ending": 1, "outer_planes_before_relaxing": "AlInP₂, AlInP₂ at 2.1 Å", "on_the_relaxed_bare_face": "each element's outermost atom lies at a depth of 0.0 Å for P, 0.7 Å for In and 0.8 Å for Al", "hse06_gap_eV": 2.19, "r2scan_rvv10_gap_without_spin_orbit_coupling_eV": 1.84, "spin_orbit_coupling_included": true, "bare_ionisation_energy_eV": 5.84, "bare_electron_affinity_eV": 3.65}, "film": {"formula": "ScVO4", "space_group": "I4_1/amd", "lattice_lengths_A": [6.775, 6.775, 6.118], "face": "(101)", "cells_in_the_ending": 1, "outer_planes_before_relaxing": "Sc, O₃ at 0.4 Å, VO at 1.1 Å, VO at 2.3 Å", "on_the_relaxed_bare_face": "each element's outermost atom lies at a depth of 0.0 Å for O, 0.3 Å for Sc and 0.8 Å for V", "note": "The lattice lengths are the unstrained crystal's, and the bare levels the strained film's.", "hse06_gap_eV": 4.14, "r2scan_rvv10_gap_without_spin_orbit_coupling_eV": 2.99, "spin_orbit_coupling_included": false, "bare_ionisation_energy_eV": 7.72, "bare_electron_affinity_eV": 3.58}, "fit": "3 cells of ScVO₄(101) on 2 of AlInP₂(112), with [1-1-1] along [1-10], in 90.7 Å² and 216 atoms; the film is strained by +1.3% and −3.4% in the plane and +1.1% along its normal", "values": {"valence_offset_eV": -2.98, "conduction_offset_eV": -1.03, "work_of_separation_J_per_m2": 0.73, "shortest_distance_across_A": 1.85, "interface_dipole_eV": -1.1, "alignment": "staggered (type II), with the lower conduction edge in ScVO₄ and the higher valence edge in AlInP₂"}, "standard_errors": {}, "definitions": {"valence_offset_eV": "The film's valence edge less the substrate's.", "conduction_offset_eV": "The film's conduction edge less the substrate's.", "work_of_separation_J_per_m2": "The energy to part the interface into two relaxed slabs, with the film still strained.", "shortest_distance_across_A": "The shortest distance between an atom of the substrate and one of the film.", "interface_dipole_eV": "How far joining raises the film's levels against the substrate's, from where a common vacuum level puts them."}, "search": ["the learned potential PET-MAD, with D3's dispersion, relaxed 32 placings, and has a work of separation of 0.83 J/m² for this one", "AlInP₂ ends, before relaxing and in one cell of its face, in AlInP₂, AlInP₂ at 2.1 Å", "ScVO₄ ends, before relaxing and in one cell of its face, in Sc, O₃ at 0.4 Å, VO at 1.1 Å, VO at 2.3 Å", "AlInP₂'s indices are on its ordered cell's axes, and its (112) is the (110) face of its parent zincblende"], "other_endings": [], "bonding": "shortest distance across 1.85 Å (O–Al, the film's atom first); contacts within 1.17 times their covalent radii and 0.7 Å of both atoms' shortest: O–Al 2.2 per nm² at 1.85 Å, Sc–P 2.2 per nm² at 2.61–2.75 Å", "structure": {"cell_A": [[5.656, 0.0, 0.0], [0.0, 16.043, 0.0], [0.0, 0.0, 50.4]], "symbols": "P In Al P P In Al P P In Al P P In Al P P In Al P P In Al P P In Al P P In Al P P In Al P P In Al P P In Al P P In Al P P In Al P P In Al P P In Al P P In Al P P In Al P P In Al P Sc O O O O V V O O O O Sc Sc O O O O V V O O O O Sc Sc O O O O V V O O O O Sc Sc O O O O V V O O O O Sc Sc O O O O V V O O O O Sc Sc O O O O V V O O O O Sc Sc O O O O V V O O O O Sc Sc O O O O V V O O O O Sc Sc O O O O V V O O O O Sc Sc O O O O V V O O O O Sc Sc O O O O V V O O O O Sc Sc O O O O V V O O O O Sc", "substrate_atoms": 72, "positions_from_the_learned_potential_A": [[4.18, 5.84, 7.39], [5.26, 7.99, 8.07], [5.23, 3.91, 8.12], [3.98, 2.04, 7.55], [1.39, 3.85, 9.59], [2.83, 5.94, 9.57], [2.82, 1.95, 9.61], [1.42, 0.02, 9.79], [4.22, 1.86, 11.57], [5.63, 3.96, 11.71], [5.64, 7.96, 11.7], [4.2, 6.05, 11.74], [1.41, 7.88, 13.59], [2.83, 1.95, 13.68], [2.83, 5.96, 13.68], [1.41, 4.05, 13.77], [4.24, 5.88, 15.6], [5.66, 7.98, 15.69], [-0.0, 3.97, 15.69], [4.24, 2.05, 15.78], [1.41, 3.89, 17.6], [2.83, 5.98, 17.69], [2.83, 1.97, 17.69], [1.41, 0.06, 17.78], [4.24, 1.92, 19.57], [0.04, 3.98, 19.78], [0.0, 8.01, 19.72], [4.24, 6.07, 19.81], [1.5, 7.93, 21.61], [2.91, 1.98, 21.74], [2.79, 5.93, 21.75], [1.41, 4.02, 21.94], [4.15, 5.83, 23.64], [5.58, 15.87, 23.36], [5.54, 3.91, 23.85], [4.28, 1.91, 23.83], [4.18, 13.87, 7.39], [5.26, 16.01, 8.07], [5.23, 11.93, 8.12], [3.98, 10.06, 7.55], [1.39, 11.87, 9.59], [2.83, 13.96, 9.57], [2.82, 9.97, 9.61], [1.42, 8.04, 9.79], [4.22, 9.88, 11.57], [5.63, 11.98, 11.71], [5.64, 15.98, 11.7], [4.2, 14.07, 11.74], [1.41, 15.9, 13.59], [2.83, 9.97, 13.68], [2.83, 13.98, 13.68], [1.41, 12.07, 13.77], [4.24, 13.9, 15.6], [5.66, 16.0, 15.69], [-0.0, 11.99, 15.69], [4.24, 10.07, 15.78], [1.41, 11.91, 17.6], [2.83, 14.0, 17.69], [2.83, 9.99, 17.69], [1.41, 8.08, 17.78], [4.2, 9.9, 19.65], [0.02, 11.95, 19.74], [5.62, 16.04, 19.64], [4.29, 14.08, 19.7], [1.47, 15.96, 21.43], [2.87, 10.11, 21.89], [2.8, 14.02, 21.54], [1.37, 12.15, 21.87], [3.88, 14.04, 23.53], [5.38, 8.0, 23.39], [5.37, 12.3, 23.67], [4.33, 10.17, 23.97], [2.28, 12.01, 42.68], [0.89, 13.4, 43.01], [5.01, 15.59, 42.99], [2.36, 0.04, 42.4], [3.86, 13.15, 42.36], [5.25, 14.12, 42.19], [2.47, 0.12, 40.77], [2.01, 11.83, 40.67], [5.41, 14.23, 40.46], [4.84, 11.41, 40.01], [2.56, 14.65, 40.0], [3.48, 12.87, 39.56], [0.75, 14.94, 38.68], [3.13, 11.04, 38.19], [1.66, 13.15, 38.19], [4.5, 13.61, 37.94], [2.25, 0.01, 37.45], [1.77, 11.66, 37.36], [4.73, 13.76, 36.27], [0.47, 14.71, 36.17], [2.01, 11.81, 35.69], [3.36, 14.35, 35.43], [4.86, 12.3, 35.39], [1.94, 15.79, 35.05], [3.07, 12.57, 34.0], [1.64, 14.01, 33.61], [0.14, 0.02, 33.64], [1.11, 11.21, 33.35], [4.52, 13.65, 32.86], [0.27, 14.6, 32.77], [1.34, 11.36, 31.68], [2.74, 12.3, 31.58], [0.45, 14.68, 31.05], [5.65, 11.98, 30.88], [3.36, 15.22, 30.91], [4.19, 13.35, 30.63], [1.63, 15.52, 29.46], [3.91, 11.61, 29.12], [2.84, 13.87, 29.07], [0.73, 14.33, 27.79], [1.12, 11.41, 28.47], [2.61, 12.34, 28.31], [0.26, 14.36, 26.2], [1.24, 15.47, 25.28], [2.74, 12.29, 26.67], [4.37, 14.95, 26.23], [0.33, 12.7, 25.36], [0.88, 11.04, 26.46], [4.16, 1.32, 42.68], [2.77, 2.7, 43.01], [1.24, 4.9, 42.99], [4.24, 5.38, 42.4], [0.09, 2.45, 42.36], [1.48, 3.43, 42.19], [4.36, 5.47, 40.77], [3.9, 1.14, 40.67], [1.64, 3.53, 40.46], [1.07, 0.71, 40.01], [4.45, 3.95, 40.0], [5.36, 2.17, 39.56], [2.63, 4.24, 38.68], [5.02, 0.34, 38.19], [3.55, 2.45, 38.19], [0.72, 2.91, 37.94], [4.14, 5.36, 37.45], [3.66, 0.96, 37.36], [0.96, 3.06, 36.27], [2.36, 4.01, 36.17], [3.89, 1.11, 35.69], [5.25, 3.65, 35.43], [1.08, 1.6, 35.39], [3.82, 5.1, 35.05], [4.95, 1.88, 34.0], [3.53, 3.32, 33.61], [2.02, 5.37, 33.64], [2.99, 0.51, 33.35], [0.75, 2.96, 32.86], [2.16, 3.91, 32.77], [3.23, 0.66, 31.68], [4.63, 1.61, 31.58], [2.3, 4.02, 31.06], [1.89, 1.25, 30.76], [5.19, 4.5, 30.85], [0.41, 2.68, 30.4], [3.46, 4.79, 29.52], [0.01, 0.73, 29.09], [4.16, 2.89, 29.12], [1.16, 3.35, 28.41], [2.89, 0.44, 28.08], [4.34, 1.41, 28.26], [1.56, 3.54, 26.77], [2.99, 4.47, 26.8], [4.67, 1.65, 26.67], [0.33, 4.23, 25.58], [1.88, 2.08, 26.07], [3.04, 0.45, 25.88], [0.39, 6.67, 42.68], [4.66, 8.05, 43.01], [3.13, 10.24, 42.99], [0.47, 10.73, 42.4], [1.97, 7.8, 42.36], [3.37, 8.77, 42.19], [0.59, 10.82, 40.77], [0.12, 6.49, 40.67], [3.52, 8.88, 40.46], [2.95, 6.06, 40.01], [0.67, 9.3, 40.0], [1.59, 7.52, 39.56], [4.52, 9.59, 38.68], [1.25, 5.69, 38.19], [5.43, 7.8, 38.19], [2.61, 8.26, 37.94], [0.37, 10.71, 37.45], [5.55, 6.31, 37.36], [2.84, 8.41, 36.27], [4.24, 9.36, 36.17], [0.12, 6.46, 35.69], [1.48, 9.0, 35.43], [2.97, 6.95, 35.39], [0.05, 10.44, 35.05], [1.18, 7.23, 34.0], [5.41, 8.67, 33.61], [3.91, 10.71, 33.64], [4.88, 5.86, 33.35], [2.64, 8.31, 32.86], [4.04, 9.25, 32.77], [5.11, 6.01, 31.68], [0.86, 6.96, 31.58], [4.24, 9.41, 31.09], [3.75, 6.61, 30.85], [1.42, 9.87, 30.84], [2.32, 8.05, 30.46], [5.3, 10.12, 29.43], [2.03, 6.18, 29.03], [0.54, 8.3, 29.02], [3.31, 8.78, 28.73], [4.91, 5.74, 28.34], [0.66, 6.78, 28.23], [3.53, 8.99, 27.06], [4.94, 10.03, 27.14], [0.77, 6.79, 26.58], [2.11, 9.55, 26.3], [3.84, 7.52, 26.34], [4.54, 5.66, 26.28]], "relaxed_positions_A": [[4.18, 5.84, 7.39], [5.26, 7.99, 8.07], [5.23, 3.91, 8.12], [3.98, 2.04, 7.55], [1.39, 3.85, 9.59], [2.83, 5.94, 9.57], [2.82, 1.95, 9.61], [1.42, 0.02, 9.79], [4.22, 1.86, 11.57], [5.63, 3.96, 11.71], [5.64, 7.96, 11.7], [4.2, 6.05, 11.74], [1.41, 7.88, 13.59], [2.83, 1.95, 13.68], [2.83, 5.96, 13.68], [1.41, 4.05, 13.77], [4.24, 5.88, 15.6], [5.66, 7.98, 15.69], [0.0, 3.97, 15.69], [4.24, 2.05, 15.78], [1.41, 3.89, 17.6], [2.83, 5.98, 17.69], [2.83, 1.97, 17.69], [1.41, 0.06, 17.78], [4.24, 1.93, 19.59], [0.05, 3.99, 19.76], [0.0, 8.02, 19.72], [4.25, 6.07, 19.82], [1.5, 7.95, 21.63], [2.91, 1.99, 21.73], [2.81, 5.95, 21.73], [1.41, 4.04, 21.94], [4.14, 5.85, 23.67], [5.56, 15.9, 23.33], [5.56, 3.94, 23.84], [4.28, 1.94, 23.85], [4.18, 13.87, 7.39], [5.26, 16.01, 8.07], [5.23, 11.93, 8.12], [3.98, 10.06, 7.55], [1.39, 11.87, 9.59], [2.83, 13.96, 9.57], [2.82, 9.97, 9.61], [1.42, 8.04, 9.79], [4.22, 9.88, 11.57], [5.63, 11.98, 11.71], [5.64, 15.98, 11.7], [4.2, 14.07, 11.74], [1.41, 15.9, 13.59], [2.83, 9.97, 13.68], [2.83, 13.98, 13.68], [1.41, 12.07, 13.77], [4.24, 13.9, 15.6], [5.66, 16.0, 15.69], [0.0, 11.99, 15.69], [4.24, 10.07, 15.78], [1.41, 11.91, 17.6], [2.83, 14.0, 17.69], [2.83, 9.99, 17.69], [1.41, 8.08, 17.78], [4.2, 9.91, 19.68], [0.03, 11.96, 19.73], [5.61, 16.04, 19.63], [4.29, 14.07, 19.73], [1.47, 15.97, 21.43], [2.89, 10.11, 21.9], [2.8, 14.03, 21.56], [1.36, 12.16, 21.9], [3.83, 14.11, 23.6], [5.42, 8.02, 23.44], [5.34, 12.33, 23.67], [4.34, 10.18, 24.05], [2.25, 11.99, 42.64], [0.86, 13.38, 42.96], [4.99, 15.57, 42.95], [2.33, 0.01, 42.36], [3.84, 13.12, 42.31], [5.23, 14.1, 42.15], [2.45, 0.1, 40.73], [1.99, 11.81, 40.62], [5.39, 14.2, 40.42], [4.82, 11.38, 39.96], [2.54, 14.62, 39.95], [3.45, 12.85, 39.51], [0.73, 14.91, 38.64], [3.11, 11.02, 38.15], [1.64, 13.12, 38.14], [4.47, 13.58, 37.9], [2.23, -0.01, 37.41], [1.75, 11.63, 37.32], [4.71, 13.73, 36.23], [0.45, 14.68, 36.13], [1.98, 11.78, 35.65], [3.34, 14.33, 35.38], [4.83, 12.28, 35.35], [1.92, 15.77, 35.01], [3.04, 12.55, 33.96], [1.62, 13.99, 33.57], [0.12, -0.01, 33.6], [1.09, 11.18, 33.31], [4.5, 13.63, 32.82], [0.25, 14.58, 32.73], [1.32, 11.33, 31.64], [2.72, 12.28, 31.54], [0.45, 14.66, 31.02], [5.62, 11.95, 30.83], [3.35, 15.19, 30.9], [4.17, 13.32, 30.55], [1.64, 15.49, 29.39], [3.8, 11.59, 29.1], [2.91, 13.89, 29.01], [0.78, 14.2, 27.83], [1.07, 11.41, 28.41], [2.54, 12.36, 28.24], [0.27, 14.35, 26.24], [1.23, 15.49, 25.35], [2.73, 12.24, 26.62], [4.39, 14.94, 26.35], [0.32, 12.74, 25.37], [0.83, 11.0, 26.38], [4.14, 1.29, 42.64], [2.75, 2.68, 42.96], [1.22, 4.87, 42.95], [4.22, 5.36, 42.36], [0.07, 2.43, 42.31], [1.46, 3.4, 42.15], [4.34, 5.45, 40.73], [3.87, 1.11, 40.62], [1.62, 3.51, 40.42], [1.04, 0.69, 39.96], [4.42, 3.93, 39.95], [5.34, 2.15, 39.51], [2.61, 4.22, 38.64], [5.0, 0.32, 38.15], [3.53, 2.43, 38.14], [0.7, 2.89, 37.9], [4.12, 5.34, 37.41], [3.64, 0.94, 37.32], [0.94, 3.04, 36.23], [2.34, 3.99, 36.13], [3.87, 1.09, 35.65], [5.23, 3.63, 35.38], [1.06, 1.58, 35.35], [3.8, 5.07, 35.01], [4.93, 1.85, 33.96], [3.5, 3.29, 33.57], [2.0, 5.34, 33.6], [2.97, 0.49, 33.31], [0.73, 2.93, 32.82], [2.14, 3.88, 32.73], [3.2, 0.64, 31.64], [4.61, 1.58, 31.54], [2.3, 4.02, 31.03], [1.87, 1.24, 30.72], [5.18, 4.48, 30.81], [0.37, 2.64, 30.32], [3.44, 4.75, 29.42], [-0.0, 0.69, 29.06], [4.16, 2.86, 29.09], [1.15, 3.33, 28.42], [2.87, 0.44, 28.04], [4.33, 1.37, 28.21], [1.58, 3.53, 26.78], [3.01, 4.47, 26.92], [4.7, 1.63, 26.64], [0.36, 4.22, 25.6], [1.95, 2.09, 26.08], [3.07, 0.4, 25.78], [0.37, 6.64, 42.64], [4.64, 8.03, 42.96], [3.11, 10.22, 42.95], [0.45, 10.71, 42.36], [1.95, 7.78, 42.31], [3.34, 8.75, 42.15], [0.57, 10.8, 40.73], [0.1, 6.46, 40.62], [3.5, 8.85, 40.42], [2.93, 6.04, 39.96], [0.65, 9.28, 39.95], [1.57, 7.5, 39.51], [4.5, 9.56, 38.64], [1.22, 5.67, 38.15], [5.41, 7.77, 38.14], [2.59, 8.24, 37.9], [0.35, 10.68, 37.41], [5.52, 6.28, 37.32], [2.82, 8.39, 36.23], [4.22, 9.33, 36.13], [0.1, 6.44, 35.65], [1.46, 8.98, 35.38], [2.95, 6.93, 35.35], [0.03, 10.42, 35.01], [1.16, 7.2, 33.96], [5.39, 8.64, 33.57], [3.89, 10.69, 33.6], [4.86, 5.83, 33.31], [2.62, 8.28, 32.82], [4.02, 9.23, 32.73], [5.09, 5.98, 31.64], [0.83, 6.93, 31.54], [4.24, 9.41, 31.06], [3.74, 6.61, 30.82], [1.42, 9.85, 30.82], [2.29, 8.03, 30.4], [5.25, 10.13, 29.35], [2.02, 6.19, 29.02], [0.52, 8.3, 29.0], [3.3, 8.78, 28.71], [4.92, 5.74, 28.35], [0.65, 6.78, 28.21], [3.5, 9.0, 27.03], [4.92, 10.04, 27.18], [0.78, 6.79, 26.56], [2.05, 9.5, 26.3], [3.84, 7.51, 26.37], [4.54, 5.64, 26.25]], "largest_force_eV_per_A": 0.052}, "notes_on_the_results": {"warnings": ["The slab of ScVO₄ carries a field, by which its levels are put 0.14 eV higher at the interface than in its middle. The values are less sure for that.", "The joined cell has rearranged, moving an atom of O in ScVO₄ by 1.6 Å, and another search could end elsewhere."]}, "run_times": ["structure search with the learned potential PET-MAD and D3 (216 atoms): 497 s on 16 vCPUs (AMD EPYC).", "r²SCAN+rVV10 potentials and edges of a bulk crystal in our DFT code, 2 runs (4 to 12 atoms): 5 to 7 s each on 16 vCPUs (AMD EPYC).", "HSE06 band edges of a bulk crystal in our DFT code, 2 runs (4 to 12 atoms): 7 to 10 s each on 16 vCPUs (AMD EPYC).", "r²SCAN+rVV10 relaxation of a slab in our DFT code, 3 runs (72 to 216 atoms): 96 to 684 s each on 16 vCPUs (AMD EPYC, Intel Xeon).", "r²SCAN+rVV10 single point of a slab in our DFT code, 3 runs (72 to 216 atoms): 26 to 219 s each on 16 vCPUs (AMD EPYC, Intel Xeon)."]}